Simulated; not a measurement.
{"series": "Pairs of an interstitial H with a defect between the sites in wurtzite AlN, at the charge 0", "what_changes": "the partner", "about": "These values are gathered from the members' own records, and the series may have further members that aren't given here. A pair of members is compared in the methods that have both. The methods disagree on it if two put it in opposite orders, each by more than any stated margin, and it's otherwise too close to tell if one is within that margin. Signs are counted likewise. A percentage is null where the mean size is within the margin. Agreement between methods doesn't show that they're right.", "quantities": [{"quantity": "the relaxation volume, in Å³", "methods_and_checks": ["Plane-wave PAW DFT, from supercells' stresses, with each method on its own lattice. Against measurements, and as a share of their mean size, HSE06 missed the volumes of 12 dopants in Si, Ge, GaAs and diamond by 20% on average, the pressure shifts of 16 levels in Si, Ge, GaAs and InP by 19%, and the traceless dipoles of 6 defects in Si and diamond by 26%, with every clear sign right. Most of those levels' shifts are largely the band's own. No other host was checked, and so no oxide or nitride."], "members": [{"member": "an interstitial H", "HSE06": 4.6, "DD-r²SCAN": 4.6, "r²SCAN": 4.7}, {"member": "an interstitial N", "HSE06": 11.9, "DD-r²SCAN": 11.7, "r²SCAN": 12.0}], "agreement": {"margin": 0.7, "all methods": {"on_each_member's_sign": {"agree": 2, "disagree": 0}, "on_each_pair's_order": {"agree": 1, "disagree": 0}}, "DD-r²SCAN against HSE06": {"on_each_member's_sign": {"agree": 2, "disagree": 0}, "on_each_pair's_order": {"agree": 1, "disagree": 0}, "mean_difference": -0.1, "mean_absolute_difference_as_percent_of_the_mean_size": 1.2, "mean_absolute_difference_in_changes_between_members_as_percent_of_their_mean_size": 2.7}, "r²SCAN against HSE06": {"on_each_member's_sign": {"agree": 2, "disagree": 0}, "on_each_pair's_order": {"agree": 1, "disagree": 0}, "mean_difference": 0.1, "mean_absolute_difference_as_percent_of_the_mean_size": 1.2, "mean_absolute_difference_in_changes_between_members_as_percent_of_their_mean_size": 0.0}}}]}